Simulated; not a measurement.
{"material": "Fm-3m NaI(110) on C2/m BaBiO₃(111)", "family": "junctions of semiconductors and insulators", "design": {"substrate": "BaBiO3", "film": "NaI", "fit": 1}, "method": "One abrupt interface between two stoichiometric slabs in vacuum, at 0 K, with the film strained to the substrate. Indices are on the axes of each space group's standard setting. Each crystal was relaxed beforehand in r²SCAN+rVV10 in VASP. The learned potential PET-MAD ranked its faces and endings, and with D3 chose the arrangement, and but for magnetic metals and some other magnets set the film's thinning and inner displacements and each slab's far face, which DFT holds as they are. r²SCAN+rVV10 in our DFT code (PAW, 480 eV, dipole correction) relaxed up to 6 Å on each side of the interface, and the same atoms of each slab alone, for up to three pairs of endings. The values are those of the pair with the highest work of separation less the cost of its two cuts, which is the potential's less what the bare slabs gain in DFT. Band edges are those of the unstrained bulk crystals in HSE06, plus any spin–orbit shift from r²SCAN in VASP, lined up by the atoms' potentials in each slab's middle, and followed to the interface along any field there.", "check_against_measurements": {"summary": "The valence offsets were compared with published measurements on 103 pairs, whatever face was measured, and the conduction offsets on 40, many of them derived from measured gaps. They were 0.91 and 0.93 eV off (root mean square). Half of the valence offsets were within 0.38 eV, but 19 missed by over 1 eV, and the worst by 3.9 eV. Sorted afterwards, those with a face that is said to be made neutral by a partly filled plane, or with a warning of a field, did no better than predicting no change, and those with a gap of over 6 eV were about 1.2 eV off. The work and the dipole are unchecked. About a fifth of the library was added after this comparison: most of its magnets, ordered alloys and semimetals, every crystal of over 24 atoms, and those with Pr, Nd or a noble gas.", "properties": {"valence offset": {"bar": "missed, with a mean error in a change of 0.92 eV, against a bar of 0.35 and 1.76 for predicting no change", "least_change_taken_as_resolved": "0.95 eV"}, "conduction offset": {"bar": "missed, with a mean error in a change of 0.70 eV, against a bar of 0.35 and 1.42 for predicting no change", "least_change_taken_as_resolved": "0.95 eV"}}}, "known_limit": "Our DFT code often warns that a k-mesh, which is shifted off Γ, lacks the crystal's symmetry. For 107 bulk crystals with that warning, the HSE06 gaps were within 0.1 eV of VASP's. Its effect on the slabs is untested.", "warnings": ["Spin–orbit coupling may close or invert BaBiO₃'s gap, which these edges don't allow for, so they may be out by a few tenths of an eV.", "Nothing tests whether the two crystals would react, or whether this interface could be grown. Other faces, endings or oxygen contents can give very different values."], "substrate": {"formula": "BaBiO3", "space_group": "C2/m", "lattice_lengths_A": [10.615, 6.133, 6.196], "face": "(111)", "cells_in_the_ending": 1, "outer_planes_before_relaxing": "O₂, Ba₂Bi₂O at 1.3 Å, O at 1.6 Å, O₂ at 2.7 Å", "hse06_gap_eV": 0.59, "r2scan_rvv10_gap_without_spin_orbit_coupling_eV": 0.24, "spin_orbit_coupling_included": true, "bare_ionisation_energy_eV": 5.14, "bare_electron_affinity_eV": 4.55}, "film": {"formula": "NaI", "space_group": "Fm-3m", "lattice_lengths_A": [6.381, 6.381, 6.381], "face": "(110)", "cells_in_the_ending": 1, "outer_planes_before_relaxing": "NaI, NaI at 2.3 Å", "note": "The lattice lengths are the unstrained crystal's, and the bare levels the strained film's.", "hse06_gap_eV": 4.47, "r2scan_rvv10_gap_without_spin_orbit_coupling_eV": 4.49, "spin_orbit_coupling_included": true, "bare_ionisation_energy_eV": 6.24, "bare_electron_affinity_eV": 1.77}, "fit": "2 cells of NaI(110) on 1 of BaBiO₃(111), with [001] along [1-10], in 53.4 Å² and 112 atoms; the film is strained by −3.3% and −4.0% in the plane and +2.9% along its normal", "values": {"valence_offset_eV": -1.42, "conduction_offset_eV": 2.46, "work_of_separation_J_per_m2": 0.56, "shortest_distance_across_A": 2.23, "interface_dipole_eV": -0.32, "alignment": "straddling (type I), with the lower conduction edge in BaBiO₃ and the higher valence edge in BaBiO₃"}, "standard_errors": {}, "definitions": {"valence_offset_eV": "The film's valence edge less the substrate's.", "conduction_offset_eV": "The film's conduction edge less the substrate's.", "work_of_separation_J_per_m2": "The energy to part the interface into two relaxed slabs, with the film still strained.", "shortest_distance_across_A": "The shortest distance between an atom of the substrate and one of the film.", "interface_dipole_eV": "How far joining raises the film's levels against the substrate's, from where a common vacuum level puts them."}, "search": ["the learned potential PET-MAD, with D3's dispersion, relaxed 32 placings of 2 pairs of endings, and has a work of separation of 0.57 J/m² for this one", "BaBiO₃ ends, before relaxing and in one cell of its face, in O₂, Ba₂Bi₂O at 1.3 Å, O at 1.6 Å, O₂ at 2.7 Å", "NaI ends, before relaxing and in one cell of its face, in NaI, NaI at 2.3 Å"], "other_endings": ["in the same DFT with BaBiO₃ ending in O, O at 0.5 Å, Ba₂Bi₂O at 1.8 Å, O at 2.1 Å, which ranks 0.09 J/m² behind: valence offset −0.12 eV, conduction offset +3.76 eV, dipole +0.93 eV and work of separation 0.53 J/m² (its joined cell's furthest atom, of O, moved 0.66 Å)"], "bonding": "shortest distance across 2.23 Å (Na–O, the film's atom first); contacts within 1.17 times their covalent radii and 0.7 Å of both atoms' shortest: Na–O 3.7 per nm² at 2.23–2.25 Å, I–Bi 1.9 per nm² at 3.25 Å", "structure": {"cell_A": [[6.13, 0.0, 0.0], [0.037, 8.718, 0.0], [0.0, 0.0, 56.0]], "symbols": "O O O Ba Bi Bi Ba O O O O O O Ba Bi Bi Ba O O O O O O Ba Bi Bi Ba O O O O O O Ba Bi Bi Ba O O O O O O Ba Bi Bi Ba O O O O O O Ba Bi Bi Ba O O O O O O Ba Bi Bi Ba O O O O O O Ba Bi Bi Ba O O O Na I Na I Na I Na I Na I Na I Na I Na I Na I Na I Na I Na I Na I Na I Na I Na I", "substrate_atoms": 80, "positions_from_the_learned_potential_A": [[5.2, 4.21, 7.03], [1.38, 8.54, 6.97], [3.27, 1.9, 8.06], [0.08, 2.0, 7.93], [3.34, 4.17, 7.86], [3.01, 8.54, 8.17], [0.17, 6.3, 8.02], [3.08, 6.43, 8.22], [4.96, 8.49, 8.96], [1.15, 3.94, 9.43], [1.97, 8.65, 9.95], [4.2, 4.19, 9.85], [0.09, 6.28, 10.85], [2.96, 6.27, 11.07], [6.06, 8.53, 11.07], [6.03, 4.18, 11.04], [2.96, 2.1, 11.08], [5.8, 2.1, 11.29], [1.62, 4.17, 12.29], [4.23, 8.23, 12.43], [4.78, 4.51, 12.76], [1.26, 8.57, 12.9], [3.2, 1.94, 13.88], [6.01, 2.0, 14.11], [2.97, 4.2, 14.13], [2.99, 8.56, 14.13], [6.06, 6.41, 14.16], [2.75, 6.47, 14.39], [4.72, 8.56, 15.37], [1.16, 3.9, 15.51], [1.72, 0.18, 15.83], [4.33, 4.24, 15.97], [0.17, 6.33, 16.95], [2.99, 6.39, 17.18], [6.08, 8.59, 17.21], [6.06, 4.24, 17.21], [3.0, 2.08, 17.24], [5.82, 2.14, 17.47], [1.66, 4.23, 18.44], [4.27, 8.29, 18.59], [4.83, 4.57, 18.91], [1.31, 8.63, 19.05], [3.24, 2.0, 20.03], [6.06, 2.06, 20.26], [3.02, 4.27, 20.29], [3.04, 8.62, 20.29], [6.11, 6.47, 20.31], [2.79, 6.53, 20.54], [4.77, 8.62, 21.52], [1.21, 3.96, 21.66], [1.77, 0.24, 21.99], [4.37, 4.3, 22.13], [0.22, 6.39, 23.11], [3.03, 6.45, 23.34], [6.12, 8.66, 23.36], [6.1, 4.3, 23.36], [3.04, 2.15, 23.39], [5.86, 2.2, 23.62], [1.71, 4.29, 24.6], [4.31, 8.35, 24.74], [4.87, 4.63, 25.07], [1.35, 8.69, 25.21], [3.26, 2.04, 26.23], [6.1, 2.06, 26.44], [3.05, 4.34, 26.42], [3.07, 8.67, 26.44], [6.14, 6.57, 26.45], [2.88, 6.57, 26.62], [4.85, 8.66, 27.66], [1.08, 4.21, 27.64], [1.78, 0.18, 28.07], [4.27, 4.38, 28.44], [6.12, 6.43, 29.3], [2.87, 6.55, 29.43], [5.79, 8.7, 29.63], [6.14, 4.33, 29.42], [2.91, 2.18, 29.45], [5.9, 2.25, 29.4], [1.73, 4.32, 30.54], [3.89, 8.68, 30.52], [5.89, 2.22, 48.72], [2.83, 2.21, 49.03], [2.82, 0.04, 46.73], [5.88, 0.04, 46.57], [5.89, 2.22, 44.31], [2.83, 2.22, 44.31], [2.82, 0.04, 41.99], [5.88, 0.04, 41.99], [5.89, 2.22, 39.67], [2.83, 2.22, 39.67], [2.79, 0.04, 37.35], [5.85, 0.05, 37.38], [5.88, 2.18, 35.06], [2.83, 2.25, 35.07], [3.54, 8.68, 32.73], [0.41, 0.03, 32.88], [5.91, 6.58, 48.72], [2.84, 6.57, 49.03], [2.84, 4.4, 46.73], [5.9, 4.4, 46.57], [5.91, 6.58, 44.31], [2.85, 6.58, 44.31], [2.84, 4.4, 41.99], [5.9, 4.4, 41.99], [5.91, 6.58, 39.67], [2.85, 6.58, 39.67], [2.87, 4.39, 37.39], [5.93, 4.4, 37.3], [5.9, 6.64, 35.09], [2.84, 6.53, 35.11], [1.87, 4.38, 32.76], [4.91, 4.46, 32.39]], "relaxed_positions_A": [[5.2, 4.21, 7.03], [1.38, 8.54, 6.97], [3.27, 1.9, 8.06], [0.08, 2.0, 7.93], [3.34, 4.17, 7.86], [3.01, 8.54, 8.17], [0.17, 6.3, 8.02], [3.08, 6.43, 8.22], [4.96, 8.49, 8.96], [1.15, 3.94, 9.43], [1.97, 8.65, 9.95], [4.2, 4.19, 9.85], [0.09, 6.28, 10.85], [2.96, 6.27, 11.07], [6.06, 8.53, 11.07], [6.03, 4.18, 11.04], [2.96, 2.1, 11.08], [5.8, 2.1, 11.29], [1.62, 4.17, 12.29], [4.23, 8.23, 12.43], [4.78, 4.51, 12.76], [1.26, 8.57, 12.9], [3.2, 1.94, 13.88], [6.01, 2.0, 14.11], [2.97, 4.2, 14.13], [2.99, 8.56, 14.13], [6.06, 6.41, 14.16], [2.75, 6.47, 14.39], [4.72, 8.56, 15.37], [1.16, 3.9, 15.51], [1.72, 0.18, 15.83], [4.33, 4.24, 15.97], [0.17, 6.33, 16.95], [2.99, 6.39, 17.18], [6.08, 8.59, 17.21], [6.06, 4.24, 17.21], [3.0, 2.08, 17.24], [5.82, 2.14, 17.47], [1.66, 4.23, 18.44], [4.27, 8.29, 18.59], [4.83, 4.57, 18.91], [1.31, 8.63, 19.05], [3.24, 2.0, 20.03], [6.06, 2.06, 20.26], [3.02, 4.27, 20.29], [3.04, 8.62, 20.29], [6.11, 6.47, 20.31], [2.79, 6.53, 20.54], [4.77, 8.62, 21.52], [1.21, 3.96, 21.66], [1.77, 0.24, 21.99], [4.37, 4.3, 22.13], [0.22, 6.39, 23.11], [3.03, 6.45, 23.34], [6.12, 8.66, 23.36], [6.1, 4.3, 23.36], [3.04, 2.15, 23.39], [5.86, 2.2, 23.62], [1.71, 4.29, 24.6], [4.31, 8.35, 24.74], [4.87, 4.63, 25.07], [1.35, 8.69, 25.21], [3.26, 2.04, 26.25], [6.1, 2.06, 26.45], [3.05, 4.33, 26.41], [3.06, 8.66, 26.44], [6.14, 6.57, 26.46], [2.88, 6.55, 26.6], [4.84, 8.64, 27.69], [1.1, 4.2, 27.63], [1.75, 0.14, 28.06], [4.28, 4.38, 28.42], [6.14, 6.42, 29.28], [2.88, 6.54, 29.39], [5.8, 8.69, 29.65], [6.15, 4.31, 29.41], [2.93, 2.16, 29.37], [5.89, 2.22, 29.36], [1.76, 4.28, 30.51], [3.88, 8.67, 30.52], [5.87, 2.23, 48.81], [2.81, 2.22, 49.12], [2.8, 0.04, 46.82], [5.87, 0.04, 46.66], [5.88, 2.22, 44.4], [2.81, 2.22, 44.4], [2.8, 0.04, 42.08], [5.87, 0.04, 42.08], [5.88, 2.22, 39.76], [2.81, 2.22, 39.76], [2.76, 0.04, 37.4], [5.83, 0.04, 37.44], [5.87, 2.23, 35.12], [2.83, 2.26, 35.1], [3.48, 8.69, 32.73], [0.34, 0.08, 32.95], [5.89, 6.58, 48.81], [2.83, 6.58, 49.12], [2.82, 4.4, 46.82], [5.89, 4.4, 46.66], [5.89, 6.58, 44.4], [2.83, 6.58, 44.4], [2.82, 4.4, 42.08], [5.89, 4.4, 42.08], [5.89, 6.58, 39.76], [2.83, 6.58, 39.76], [2.86, 4.39, 37.45], [5.92, 4.41, 37.4], [5.87, 6.6, 35.1], [2.82, 6.53, 35.12], [1.94, 4.33, 32.73], [4.99, 4.49, 32.44]], "largest_force_eV_per_A": 0.055}, "run_times": ["structure search with the learned potential PET-MAD and D3 (112 atoms): 352 s on 16 vCPUs (AMD EPYC).", "r²SCAN+rVV10 potentials and edges of a bulk crystal in our DFT code, 2 runs (2 to 10 atoms): 6 to 7 s each on 16 vCPUs (Intel Xeon).", "HSE06 band edges of a bulk crystal in our DFT code, 2 runs (2 to 10 atoms): 5 to 16 s each on 16 vCPUs (AMD EPYC).", "r²SCAN+rVV10 relaxation of a slab in our DFT code, 5 runs (32 to 112 atoms): 14 to 432 s each on 16 vCPUs (AMD EPYC).", "r²SCAN+rVV10 single point of a slab in our DFT code, 5 runs (32 to 112 atoms): 15 to 263 s each on 16 vCPUs (AMD EPYC, Intel Xeon)."]}